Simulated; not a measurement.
{"property": "ideal tensile strength", "host": "TaSi2", "host_structure": "C40", "load": "tension along [0 0 0 1]", "series": ["Ideal strengths of C40 TaSi2", "The ideal strength of C40 crystals in tension along [0 0 0 1]"], "definition": "The crystal is stretched along [0 0 0 1], which is z, with its atoms and the other five stresses relaxed. The x axis is along [2 -1 -1 0]. The ideal strength is the first peak of the true stress against the engineering strain, along a path that keeps the cell's periodicity and the symmetry that the load leaves. It is an upper bound for a crystal with no defects, and real ones usually fail far below it.", "method": "r²SCAN, PBEsol and RPBE each relaxed the crystal and followed its own path, in VASP 6.6.1 (a patched build), in a cell of 9 atoms with 972 k-points and Methfessel–Paxton smearing of 0.2 eV. All values are from plane waves to 600 eV and the PAW datasets Ta_sv_GW and Si. Stresses were corrected for the basis's Pulay stress. An optimiser of ours relaxed whatever the load's symmetry leaves free, until what was left should change the stress by about 1% or 0.02 GPa, though a point, even the peak, can be some 6% high where the crystal is about to give way. The highest point was then nudged, within that symmetry, and relaxed again more tightly. A fall of under 2% or 0.12 GPa isn't counted as a peak. The peak is the highest calculated point, so its strain can be off by half a step, and its stress can be about 2% low. The runs had no spin, and at the highest stress a start from parallel moments found no lower state. r²SCAN's path was tested near its highest stress, and further back if it was unstable there. The test took the phonons by finite displacements (Phonopy), at the 4 wavevectors of a supercell of 36 atoms with 96 k-points, and long waves in every direction from the elastic constants under that stress. It misses instabilities at other wavevectors, and any that has healed by that strain. Wavevectors are in the conventional cell's reciprocal vectors. A long wave's stiffness isn't given where a phonon at Γ is imaginary. There is no spin–orbit coupling, zero-point motion or temperature.", "known_errors": "On the cases calculated so far, the main method missed its check against published measurements, most of them taken from abstracts or at second hand: the limit in tension should be at least the strength of the best whiskers, nanowires and sheets, and was 2.4 times that at the median of 31 axes. But it was over 10% below in 5, mostly fcc metals along [1 1 0], whose measurements are themselves doubtful. Over all, the order was right in 84% of the pairs whose measurements differ by over 30%. In a sample of cases, a finer k-mesh with less smearing moved most peaks by under 1%, but several metals' by up to 7%. Where a curve pauses, the mesh can also decide whether that pause counts as the first peak, and so change the value severalfold. Single points in a second code, our DFT code, on the same structures gave most peak stresses within 2%, and all over 1 GPa within 6%. A metal's first slope is less certain than its peak. ", "peak_stress_GPa": {"r2SCAN": 38.1, "PBEsol": 37.8, "RPBE": 33.8}, "agreement": "The methods span 4.3 GPa, or 12% of their mean size.", "strain_at_the_peak_percent": {"r2SCAN": 20.0, "PBEsol": 20.0, "RPBE": 20.0}, "how_the_path_ends": {"r2SCAN, PBEsol and RPBE": "The stress passes through a smooth peak."}, "earlier_instability": "In r²SCAN the path becomes unstable at about 15.8% strain and 36.5 GPa, which is 96% of its highest stress, by a soft phonon at Γ. Beyond that the crystal would leave this path. It may fail there, or turn into a less symmetric form that carries more, which wasn't followed.", "peak_stress_over_modulus_under_this_load_r2SCAN": 0.086, "unstrained_crystal": {"space_group": "P6_222 (180)", "conventional_cell_to_which_the_indices_refer": {"r2SCAN": {"a_ang": 4.777, "c_ang": 6.555, "gamma": 120.0}, "PBEsol": {"a_ang": 4.762, "c_ang": 6.559, "gamma": 120.0}, "RPBE": {"a_ang": 4.826, "c_ang": 6.623, "gamma": 120.0}}, "modulus_under_this_load_from_the_elastic_constants_r2SCAN_GPa": 442, "the_same_from_a_parabola_through_the_path's_first_three_points_r2SCAN_GPa": 444, "structure_r2SCAN": {"cell_ang": [[4.777, 0.0, 0.0], [-2.389, 4.137, 0.0], [0.0, 0.0, 6.555]], "atoms_ang": ["Ta 2.389 0.000 3.278", "Ta -1.194 2.069 1.093", "Ta 1.194 2.069 5.463", "Si 0.000 1.310 3.278", "Si 1.255 3.483 1.093", "Si -1.255 3.483 5.463", "Si 2.389 2.828 3.278", "Si 1.134 0.655 1.093", "Si 3.643 0.655 5.463"]}}, "path_r2SCAN": {"columns": ["strain_percent", "stress_GPa", "energy_meV_per_atom", "volume_change_percent", "strain_along_x_percent", "strain_along_y_percent", "the_Si–Si_bond_that_stretches_most_ang"], "rows": ["0.0 | 0.04 | 0.0 | 0.0 | 0.0 | 0.0 | 2.547", "1.0 | 4.3 | 1.9 | 0.6 | -0.2 | -0.2 | 2.566", "2.5 | 9.98 | 11.6 | 1.4 | -0.5 | -0.5 | 2.595", "5.0 | 17.6 | 42.5 | 2.8 | -1.0 | -1.0 | 2.643", "7.5 | 23.4 | 87.5 | 4.2 | -1.5 | -1.5 | 2.69", "10.0 | 28.5 | 143.9 | 5.9 | -1.9 | -1.9 | 2.738", "12.5 | 32.7 | 210.1 | 7.7 | -2.2 | -2.2 | 2.786", "15.0 | 35.9 | 283.8 | 9.6 | -2.4 | -2.4 | 2.834", "17.5 | 37.7 | 362.6 | 11.4 | -2.6 | -2.6 | 2.883", "20.0 | 38.1 | 443.1 | 13.0 | -2.9 | -2.9 | 2.933", "22.5 | 37.6 | 523.2 | 14.6 | -3.3 | -3.3 | 2.983", "25.0 | 36.6 | 601.1 | 16.4 | -3.5 | -3.5 | 3.031"]}, "tests_of_stability_r2SCAN": {"columns": ["strain_percent", "lowest_phonon", "stiffness_of_the_softest_long_wave_GPa"], "rows": ["10.0 | 2.85 THz at q = (0, 0.5, 0) | 87.6", "15.0 | 1.69 THz at Γ | 57.9", "17.5 | 2.39i THz at Γ | –"]}, "path_PBEsol_strain_percent_and_stress_GPa": "0.0 0.0; 1.0 4.16; 2.5 9.75; 5.0 17.3; 7.5 23.2; 10.0 28.4; 12.5 32.6; 15.0 35.7; 17.5 37.4; 20.0 37.8; 22.5 37.4; 25.0 36.0", "path_RPBE_strain_percent_and_stress_GPa": "0.0 0.0; 1.0 3.83; 2.5 8.95; 5.0 15.8; 7.5 20.9; 10.0 25.5; 12.5 29.2; 15.0 32.0; 17.5 33.5; 20.0 33.8; 22.5 33.5; 25.0 32.4", "at_the_highest_stress_r2SCAN": {"space_group": "P6_222 (180)", "stresses_xx_yy_zz_yz_xz_xy_GPa_tension_positive": [-0.01, -0.01, 38.1, 0.0, 0.0, 0.0], "bonds_in_the_cell_with_their_lengths_unstrained_and_here_ang": ["6 Si–Si: 2.55 to 2.93", "12 Ta–Si: 2.60 to 2.95", "3 Si–Si: 2.62 to 2.63", "12 Ta–Si: 2.72 to 2.66", "6 Ta–Si: 2.83 to 2.70", "6 Si–Si: 2.83 to 2.70"], "structure": {"cell_ang": [[4.637, 0.0, 0.0], [-2.318, 4.016, 0.0], [0.0, 0.0, 7.866]], "atoms_ang": ["Ta 2.318 0.000 3.933", "Ta -1.159 2.008 1.311", "Ta 1.159 2.008 6.555", "Si 0.000 1.314 3.933", "Si 1.180 3.359 1.311", "Si -1.180 3.359 6.555", "Si 2.318 2.702 3.933", "Si 1.138 0.657 1.311", "Si 3.499 0.657 6.555"]}}, "run_times": ["r²SCAN relaxation of the crystal, in VASP (9 atoms): 604 s on 32 vCPUs (AMD EPYC).", "r²SCAN relaxations along the path, in VASP (9 atoms): 856 s on 32 vCPUs (AMD EPYC).", "r²SCAN single point at the peak, and a trial of moments, in VASP (9 atoms): 156 s on 32 vCPUs (AMD EPYC).", "r²SCAN phonons and stiffness of the unstrained crystal, in VASP (36 atoms): 4,470 s on 32 vCPUs (AMD EPYC).", "r²SCAN phonons and stiffness of the strained crystal, in VASP, 3 runs (36 atoms): 3,160 to 4,967 s each on 32 vCPUs (AMD EPYC).", "PBEsol relaxation of the crystal, in VASP (9 atoms): 117 s on 32 vCPUs (AMD EPYC).", "PBEsol relaxations along the path, in VASP (9 atoms): 678 s on 32 vCPUs (AMD EPYC).", "RPBE relaxation of the crystal, in VASP (9 atoms): 113 s on 32 vCPUs (Intel Xeon).", "RPBE relaxations along the path, in VASP (9 atoms): 742 s on 32 vCPUs (AMD EPYC)."]}